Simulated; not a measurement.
{"formula": "V6MnNi", "space_group": "Pm-3", "property": "magnetocrystalline anisotropy and orbital moments", "method": {"name": "r²SCAN with spin–orbit coupling, by second variation with a local stand-in for r²SCAN's exchange–correlation kernel in the spins' response", "program": "dft", "known_error": "We haven't tested its orbital moments against measurements."}, "notes": ["Orbital moments are means over a site's atoms, within atomic spheres, in second variation, and positive where parallel to the atom's spin.", "The finest k-mesh has 432 points, with 67 empty bands and a smearing of 0.1 eV.", "The remaining notes are on the crystal's structure and ground state.", "r²SCAN can give a metal moments that are too large, or that the real one lacks, and can choose the wrong order."], "structure": {"cell": {"a": 4.662}, "sites": [["V", "6f", 0.2491, 0, 0.5], ["Mn", "1a", 0, 0, 0], ["Ni", "1b", 0.5, 0.5, 0.5]], "relaxed_in": "r²SCAN", "starting_structure": "a guess, made by putting other elements into another crystal's structure, and relaxing or resizing it with learned potentials"}, "values": {"anisotropy_constant_MJ_per_m3": null, "orbital_moments_μB": {"spins along a": {"V": -0.004, "Mn": 0.003, "Ni": 0.004}}}, "ground_state": {"method": "r²SCAN", "program": "dft", "energy_above_hull_meV_per_atom": 21, "magnetic_order": "ferrimagnetic"}, "notes_on_the_results": {"notes": ["Spin–orbit coupling is added to the collinear state by second variation. In r²SCAN the spin moments within atomic spheres are V 0.27, Mn −2.17, Ni 0.12 μB.", "The crystal and its order are cubic, so to second order in the coupling no direction is favoured. The fourth-order constant that is left isn't calculated. In a metal it is usually some hundredths of a MJ/m³, but can be much more where an atom has a large orbital moment."]}, "run_times": {"this_property": ["r²SCAN single point with force-theorem magnetic anisotropy (8 atoms, 432 k-points, spin-polarised): 52 s on 4 vCPUs (AMD EPYC)."]}}